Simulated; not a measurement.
{"film": "amorphous In–Ga–Zn oxide (In:Ga:Zn = 5:1:6)", "defect": "one H in an oxygen vacancy", "series": "Single H atoms in oxygen vacancies in amorphous In–Ga–Zn oxide (In:Ga:Zn = 5:1:6), from site to site", "method": "Plane-wave PAW DFT in our DFT code, at the one k-point (¼, ¼, ¼) and at the film's own fixed lattice. r²SCAN found the structures, with the middle of a smooth cutoff at 330 eV in the searches and then at 540 eV. HSE06, DD-PBE0 and HISS are single points at those structures, at 510 eV. DD-PBE0 has 1/ε∞ = 0.256 of exact exchange, by the film's calculated ε∞, and HISS is a double range-separated hybrid. An even number of electrons was relaxed without spin, and then tested for a lower magnetic state in r²SCAN, but in the hybrids only at saddles with a narrow gap. \"HSE06, relaxed\" is no single point, but has each structure converged again in HSE06. At each charge DFT relaxed starting structures about the site, and for a full shell that stayed there a learned potential proposed more. The lowest form at the site was taken, which needn't be the lowest in the cell. Where hops were searched, it then settled, step by step, into any lower minimum that it reaches with its electrons kept, either over less than 0.2 eV or, if that minimum is no hop away, by a way no higher than its lowest hop. Values are for the settled form unless they say otherwise. Only forms with the H on metal were searched, and a hydroxyl beside trapped electrons may lie lower. Further electrons count as the defect's if a metal within 4.2 Å of the H has a good share of them, so their trap may be a new bond beside it. Some starts at −1 moved metals or an O by 1 to 3 Å to make room for one, and how fast such a form arises is unknown. The learned potential followed up only the first round of those starts, and only where that gave a new or lower form. A hop moves an O or H by over 1.5 Å to another site, or changes what an H is bonded to. It keeps any trapped electrons at every minimum and saddle on its way, and in r²SCAN has a barrier back of at least 0.15 eV. Its barrier is r²SCAN's highest saddle over the start, with no zero-point energy or correction for images. Where it has several, those within 0.1 eV of that one were tested too, and some lower ones, as where its prefactor is large. Its rate adds the waiting time over any of them that lengthens the wait by a quarter or more in some method. An untested one may still be the slowest. A rate is along that one way, and counts no time in any minimum but the start. A hop's end may fall further. A single hop may be undone, so these aren't the activation energies of diffusion. Climbing-image nudged elastic bands (NEBs) ran towards the likeliest neighbouring minima. A saddle was sought at each hump, and any that converged was relaxed down both sides, until saddles, or NEBs with no hump, joined the two ends, or a few rounds had run. The lowest hops found are given, with each sort of end in turn. Rates are from harmonic transition-state theory with quantum modes and no thermal expansion, times Skodje and Truhlar's tunnelling factor for a parabolic barrier. A prefactor is one saddle's rate divided by exp(−barrier/kT), so it includes the zero-point energy, which the barrier leaves out. Every method's rate has r²SCAN's prefactor, in which any other mode within 15 cm⁻¹ of zero counts as 15. The modes are the whole cell's, at the lower cutoff. Structures and charges are r²SCAN's. In, Ga and Zn count as bonded to O within 2.65, 2.35 and 2.5 Å, and to H within 2.45, 2.2 and 2.25. A bond to O is broken or made if it passes that by 0.15 Å on both sides. Coordinates are in Å from the O, the vacant site, the H or the middle of two H.", "film's_making": "The film is modelled by 7 cubic, periodic and stoichiometric cells of 162 atoms, with no surface and no hydrogen of their own. A learned potential cooled each from a melt, at 10 K/ps from 1,900 to 700 K, at no pressure. 1 more of this film's cells was dropped for beginning to crystallise. r²SCAN relaxed the cells to zero pressure, though a cube keeps a shear stress of about 1 GPa, and aged them: it put a vacancy (neutral, and +2) or a proton at each O, or a hydride beside each metal atom, relaxed, undid that and relaxed again, and kept any form that was over 0.04 eV lower with no O–O or metal–metal bond. A wider search can still find lower ones. A sputtered or ALD film isn't made so, and its structure may differ.", "known_errors": "At 34 sites r²SCAN's search was repeated with twice the effort and another seed. Of their 50 lowest barriers, 37 stayed within 0.05 eV. The rest moved by a median of 24%, and three several-fold, mostly as the defect began in another form. At the full cutoff and with opposite finite differences, 12 hops' r²SCAN prefactors moved by 0.08 of a decade (root mean square; 20%), but the harmonic approximation itself wasn't tested. Converged again in cells eight times as large, in r²SCAN at the lower cutoff, 61 barriers moved by 0.10 eV (root mean square; 12% of their mean), and most where the defect rearranges the film widely. Nine more had saddles whose filled level lay over r²SCAN's conduction edge or within 0.3 eV of it, and at least four of those ionised. Even with their electrons kept at the defect, the nine fell by 25% on average (17% in HSE06 at those structures), and two by over 75%. At the same structures, 31 r²SCAN barriers differed in VASP by 0.05 eV (root mean square; 6%). Against the RPA at the same structures, 36 barriers of defects with H were on average 12% lower in r²SCAN, and 7 to 8% in HSE06 and DD-PBE0, while HISS's scattered by 12%. For 24 of bare vacancies, the root mean square difference was 5% in HSE06 and DD-PBE0, 10% in r²SCAN and 14% in HISS.", "lab_check": "We found no measured barrier or rate that is known to be this defect's, so these values are unchecked. Models of films' anneals and transistors' drift that were built on like calculations have missed their tests against measurements.", "cell": {"atoms": "In30 Ga6 Zn36 O90", "side_Å": 12.66, "film's_density_g/cm³": 6.14}, "site": "cell 1, site 138 (InGaZn), an O that was chosen at random, apart from its cell's others", "charges": [{"charge": "+1", "start": {"vacant_O_site_in_the_perfect_film": {"its_metals_(and_how_many_O_each_has)": "Ga at 1.81 Å (4 O), Zn at 1.95 Å (4 O), In at 2.19 Å (5 O)", "Bader_charge_e": -1.31, "electron's_potential_energy_over_the_mean_at_O_eV": 0.17}, "hydrogen_is": "H on metal", "hydrogen": [{"nearest_O_Å": 2.75, "its_metals": "Ga at 1.64 Å (3 O), Zn at 1.86 Å (3 O)", "Bader_charge_e": -0.44}]}, "search": "36 relaxations at neighbouring places, 26 NEBs and 31 saddles", "hops": [{"hop": "from H on metal to a hydroxyl", "saddles_on_the_way": 1, "H_moves_Å": [1.91], "film's_change": {"furthest_move": "In by 0.78 Å", "move_over_0.5_Å": "1 In and 1 Zn", "bonds_made": "2 In–O and 1 Zn–O"}, "saddle": {"its_unstable_mode_moves_most": "H", "hydrogen": [{"nearest_O_Å": 1.484, "its_metals": "Zn at 1.97 Å (3 O), Ga at 2.02 Å (3 O)", "Bader_charge_e": -0.01}], "atoms_within_3.5_Å_of_the_moving_H_xyz": "H 0.00 0.00 0.00; O 0.49 0.08 1.40; Zn -1.45 -1.20 -0.55; Ga 0.23 0.27 -1.99; In 2.50 0.20 0.41; Zn -0.23 -1.60 2.14; O 1.86 2.17 0.55; O 2.44 -1.66 -0.45; O -1.92 -2.10 1.13; O -0.09 2.15 -2.18; O 2.07 0.48 -2.30; O -3.06 -0.26 -1.20; In 0.65 1.91 2.68", "imaginary_wavenumber_cm⁻¹": 1297}, "end": {"hydrogen_is": "a hydroxyl", "hydrogen": [{"nearest_O_Å": 0.974, "next_O_Å": 2.5, "between_those_O_Å": 2.65, "nearest_O's_metals": "Zn at 2.04 Å (4 O), In at 2.23 Å (6 O), In at 2.49 Å (6 O)", "Bader_charge_e": 0.54}], "trapped_electrons": {"of_the_highest_filled_level": "Ga with 3 O has 22% (and gains 0.77 e), Zn with 3 O has 15% (and gains 0.34 e)", "closest_of_those_metals": "Ga–Zn at 2.54 Å, against 3.08 in the perfect film"}}, "end_over_the_start_eV": {"r²SCAN": 0.02, "HSE06": 0.13, "DD-PBE0": 0.15, "HISS": 0.49, "HSE06, relaxed": 0.14}, "barrier_eV": {"r²SCAN": 1.11, "HSE06": 1.32, "DD-PBE0": 1.34, "HISS": 1.77, "HSE06, relaxed": 1.33}, "barrier's_range_across_methods": {"eV": 0.66, "percent_of_their_mean": 48}, "repeats": [{"method": "Exact exchange with RPA correlation in our DFT code, on r²SCAN's orbitals, with a screening cutoff of 200 eV and at the same k-point and structures. The program warns of so coarse a mesh, but in one InGaZnO₄ cell a 2×2×2 one moved a level and two barriers by under 0.01 eV (about 1% of a barrier).", "barrier_eV": 1.42}], "zero-point_change_eV": -0.15, "rates": {"100 °C": {"prefactor_THz": 6000.0, "log10_of_the_rate_per_second": {"r²SCAN": 0.8, "HSE06": -2.0, "DD-PBE0": -2.4, "HISS": -8.1, "HSE06, relaxed": -2.1}, "range_in_decades": 8.9, "H's_rate_over_D's": 4.5}, "250 °C": {"prefactor_THz": 1300.0, "log10_of_the_rate_per_second": {"r²SCAN": 4.4, "HSE06": 2.4, "DD-PBE0": 2.2, "HISS": -1.9, "HSE06, relaxed": 2.3}, "range_in_decades": 6.4, "H's_rate_over_D's": 2.3}, "400 °C": {"prefactor_THz": 690.0, "log10_of_the_rate_per_second": {"r²SCAN": 6.5, "HSE06": 5.0, "DD-PBE0": 4.8, "HISS": 1.6, "HSE06, relaxed": 4.9}, "range_in_decades": 4.9, "H's_rate_over_D's": 1.9}}}, {"hop": "from H on metal to a hydroxyl", "saddles_on_the_way": 2, "H_moves_Å": [2.05], "film's_change": {"furthest_move": "O by 0.97 Å", "move_over_0.5_Å": "5 O and 1 Zn", "bonds_broken": "1 In–O and 3 Zn–O", "bonds_made": "1 In–O and 4 Zn–O"}, "saddle": {"its_unstable_mode_moves_most": "H", "hydrogen": [{"nearest_O_Å": 1.34, "next_O_Å": 2.58, "between_those_O_Å": 2.93, "nearest_O's_metals": "Zn at 1.94 Å (4 O), Zn at 1.99 Å (4 O), In at 2.06 Å (4 O)", "its_metals": "Ga at 1.73 Å (3 O)", "Bader_charge_e": 0.1}], "atoms_within_3.5_Å_of_the_moving_H_xyz": "H 0.00 0.00 0.00; O -0.67 -1.14 -0.21; Ga 0.33 1.50 -0.81; Zn -2.19 -0.58 0.85; O -1.03 1.03 -2.13; Zn -1.29 -0.95 -2.09; O 2.56 -0.58 0.85; In 0.09 -3.01 0.21; In 2.09 1.06 1.94; O 2.20 1.88 -1.06; O 2.09 -1.34 -2.09; O -3.16 0.83 0.03; O -0.05 3.39 -0.83", "imaginary_wavenumber_cm⁻¹": 1212}, "end": {"hydrogen_is": "a hydroxyl", "hydrogen": [{"nearest_O_Å": 0.979, "next_O_Å": 2.27, "between_those_O_Å": 3.11, "nearest_O's_metals": "Zn at 2.01 Å (4 O), In at 2.12 Å (4 O), Zn at 2.20 Å (3 O)", "Bader_charge_e": 0.61}], "trapped_electrons": {"of_the_highest_filled_level": "Ga with 3 O has 22% (and gains 0.74 e), Zn with 3 O has 18% (and gains 0.37 e)", "closest_of_those_metals": "Ga–Zn at 2.50 Å, against 3.08 in the perfect film"}}, "end_over_the_start_eV": {"r²SCAN": 0.2, "HSE06": 0.07, "DD-PBE0": 0.08, "HISS": 0.16}, "barrier_eV": {"r²SCAN": 1.15, "HSE06": 1.17, "DD-PBE0": 1.19, "HISS": 1.35, "HSE06, relaxed": 1.15}, "barrier's_range_across_methods": {"eV": 0.2, "percent_of_their_mean": 17}, "zero-point_change_eV": -0.07, "rates": {"100 °C": {"prefactor_THz": 190.0, "log10_of_the_rate_per_second": {"r²SCAN": -1.3, "HSE06": -1.5, "DD-PBE0": -1.7, "HISS": -3.9, "HSE06, relaxed": -1.2}, "range_in_decades": 2.7, "H's_rate_over_D's": 3.5}, "250 °C": {"prefactor_THz": 71.0, "log10_of_the_rate_per_second": {"r²SCAN": 2.7, "HSE06": 2.6, "DD-PBE0": 2.4, "HISS": 0.9, "HSE06, relaxed": 2.8}, "range_in_decades": 1.9, "H's_rate_over_D's": 2.1}, "400 °C": {"prefactor_THz": 49.0, "log10_of_the_rate_per_second": {"r²SCAN": 5.1, "HSE06": 4.9, "DD-PBE0": 4.8, "HISS": 3.6, "HSE06, relaxed": 5.1}, "range_in_decades": 1.5, "H's_rate_over_D's": 1.8}}, "notes": ["At the end, relaxing in HSE06 led to another structure, with a move of 0.7 Å, so that has no value."]}, {"hop": "H moves among the metals", "saddles_on_the_way": 2, "H_moves_Å": [3.78], "film's_change": {"furthest_move": "O by 1.04 Å", "move_over_0.5_Å": "8 O and 1 Ga", "bonds_broken": "2 In–O and 3 Zn–O", "bonds_made": "3 In–O and 4 Zn–O"}, "saddle": {"its_unstable_mode_moves_most": "H", "hydrogen": [{"nearest_O_Å": 2.039, "its_metals": "Ga at 1.54 Å (3 O)", "Bader_charge_e": -0.32}], "atoms_within_3.5_Å_of_the_moving_H_xyz": "H 0.00 0.00 0.00; Ga -0.50 1.39 0.44; O 1.24 -1.58 -0.32; Ga 0.26 -1.32 -1.85; O -2.27 0.96 -0.33; O 1.24 1.91 1.11; Zn -2.34 -1.05 -0.24; O -1.67 -1.23 1.56; O -0.22 0.25 -2.67; In 2.73 -0.35 0.94; O -1.56 -1.99 -1.83; O 1.52 -0.71 2.66; Zn -1.90 1.12 -2.25; Zn 2.30 2.48 -0.50; O -1.06 3.15 0.86", "imaginary_wavenumber_cm⁻¹": 109}, "end": {"hydrogen_is": "H on metal", "hydrogen": [{"nearest_O_Å": 2.497, "its_metals": "Ga at 1.60 Å (3 O), Zn at 2.03 Å (4 O)", "Bader_charge_e": -0.42}]}, "end_over_the_start_eV": {"r²SCAN": 0.91, "HSE06": 0.85, "DD-PBE0": 0.85, "HISS": 0.78, "HSE06, relaxed": 0.86}, "barrier_eV": {"r²SCAN": 1.64, "HSE06": 1.65, "DD-PBE0": 1.65, "HISS": 1.74, "HSE06, relaxed": 1.65}, "barrier's_range_across_methods": {"eV": 0.1, "percent_of_their_mean": 6}, "zero-point_change_eV": 0.0, "rates": {"100 °C": {"prefactor_THz": 8.1, "log10_of_the_rate_per_second": {"r²SCAN": -9.2, "HSE06": -9.4, "DD-PBE0": -9.4, "HISS": -10.6, "HSE06, relaxed": -9.4}, "range_in_decades": 1.4, "H's_rate_over_D's": 1.0}, "250 °C": {"prefactor_THz": 9.2, "log10_of_the_rate_per_second": {"r²SCAN": -2.8, "HSE06": -2.9, "DD-PBE0": -3.0, "HISS": -3.8, "HSE06, relaxed": -2.9}, "range_in_decades": 1.0, "H's_rate_over_D's": 1.0}, "400 °C": {"prefactor_THz": 10.0, "log10_of_the_rate_per_second": {"r²SCAN": 0.7, "HSE06": 0.6, "DD-PBE0": 0.6, "HISS": -0.1, "HSE06, relaxed": 0.6}, "range_in_decades": 0.8, "H's_rate_over_D's": 1.0}}}]}], "note_on_the_runs": "A run of rough relaxations has up to four, with the time of all and the steps of the longest.", "run_times": ["rough r²SCAN relaxations of a search, in our DFT code, 9 runs (162 atoms): 260 to 564 s each on 8 vCPUs (AMD EPYC).", "rough r²SCAN bands, with their saddles and descents, in our DFT code, 26 runs (162 atoms): 124 to 2,309 s each on 8 vCPUs (AMD EPYC, Intel Xeon).", "r²SCAN saddle search and single point, in our DFT code, 3 runs (162 atoms): 306 to 404 s each on 8 vCPUs (AMD EPYC).", "single points in HSE06, DD-PBE0, HISS, with the search for lower states, in our DFT code, 6 runs (162 atoms): 35 to 113 s each on one H200.", "HSE06 saddle search and single point, in our DFT code, 3 runs (162 atoms): 31 to 62 s each on one H200.", "r²SCAN relaxation and single point, in our DFT code, 3 runs (162 atoms): 152 to 245 s each on 8 vCPUs (AMD EPYC).", "HSE06 relaxation and single point, in our DFT code, 3 runs (162 atoms): 20 to 29 s each on one H200.", "the whole cell's rough r²SCAN force constants, by finite differences, in our DFT code, 4 runs (162 atoms): 161 to 210 s each on one H200.", "single point with r²SCAN, then the RPA, in our DFT code, 2 runs (162 atoms): 79 to 81 s each on one H200."]}